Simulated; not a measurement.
{"property": "nucleation of a metal on a surface: a small cluster, flat against heaped", "metal": "Fe", "atoms": 3, "substrate": "monolayer h-BN", "series": ["Fe clusters on monolayer h-BN, by the number of atoms", "Clusters of 3 atoms on monolayer h-BN, by the metal", "Clusters of 3 Fe atoms, by the substrate"], "slab": "It's one free-standing layer. Its cell has 50 atoms.", "method": "Plane-wave PAW DFT, with a dipole correction, a 2×2 k-mesh and 0.03 eV of Gaussian smearing, from which the energies are extrapolated to none. r²SCAN+rVV10 (cutoff 510 eV) chose the structures. PBEsol (510 eV) and rev-vdW-DF2 (510 eV) relaxed those again wherever they give a value, with no wider search. Each of these has its own lattice constant. In the DFT code each final energy had a search for lower electronic states with collinear spins, which doesn't try every magnetic order. There is no spin–orbit, zero-point or thermal term, and no vibrations were calculated. The free atom is in each method's lowest state, which needn't be the real atom's.", "search": "The learned potentials PET-MAD-S v1.6.0 and PET-OMat-S v1.0.0 (with D3) and a third one relaxed 370 random, grown and altered starts, and any that split or came within 4.3 Å of its periodic image was dropped. r²SCAN+rVV10 at 450 eV on a 1×1 k-mesh shifted off Γ began to relax 18 of their low structures, and went on with 8, of which 4 had the full settings. A potential also chose some of the relaxations' steps, but every structure here ends on DFT's own forces (at most 0.06 eV/Å, or 0.08 in the other relaxed methods). In PBEsol the lone adatom is a lower one, at another site or spin than the one that is printed, from a separate search for its diffusion in the same cell. The clusters had no such search, so that is left out of the agreement on the binding's sign.", "definitions": "A cluster is heaped if an atom sits on top of others, or stands over 1.2 Å above one and clearly further from the slab, so an upright one counts. Any other is called flat, and can be tilted, puckered or even three-dimensional. Either may be a saddle. One under which a bond of the slab has parted counts apart, as reacted. Reactions, alloying and defects weren't searched for. But for their difference, the energies are of the lower of flat and heaped, and a positive binding is a gain.", "known_errors": "This method missed our own marks against measurements. In r²SCAN+rVV10, dimers' binding on metals had a median error of 47% (0.09 eV; always guessing the measured median gives 34%), too strong in 6 of 14, with the right sign in 10 of 11 changes over 0.1 eV. Lone atoms' binding, nearly all on metals, had a median error of 26% (0.53 eV; always guessing the measured median gives 15%), too strong in 21 of 26, with the right sign in 48 of 62 changes over 0.1 eV. Whether the flat cluster of six is the lower gave the observed wetting in 50 of 59 pairs, and wrongly said 'wets' in 9 and 'does not wet' in 0, while guessing that metals alone are wetted gets 50. No nitride, silica or passivated face was among these. A search of twice the effort from another seed, on 25 random pairs of this sort, ended over 0.1 eV lower for 8 of 129 structures and as much higher for 1 (by at most 1.2 eV, or 11% of that one's binding against free atoms). It found 6 forms that the first hadn't, and missed 3. With a denser mesh (and a metal one layer thicker) or a wider sheet, the binding per atom of 12 clusters of four against free atoms moved by at most 0.09 eV (2%). Heaped less flat moved by at most 0.11 eV (10% of its mean size), but for one case whose new search missed the lowest heap, by 2.0 eV.", "doubts": ["Some of these results are doubtful; see the notes after them."], "energies_eV": {"heaped less flat, for the whole cluster (positive if flat is lower)": {"r²SCAN+rVV10": 0.16, "PBEsol": 0.71, "rev-vdW-DF2": 0.17}, "binding per atom, against lone adatoms": {"r²SCAN+rVV10": 1.35, "PBEsol": 1.95}, "binding of the last atom, against a lone adatom": {"r²SCAN+rVV10": 2.42, "PBEsol": 3.22}, "energy per atom over the bulk metal": {"r²SCAN+rVV10": 3.15, "PBEsol": 3.14, "rev-vdW-DF2": 3.03}, "binding per atom, against free atoms": {"r²SCAN+rVV10": 1.74, "PBEsol": 2.52, "rev-vdW-DF2": 2.0}}, "agreement_on_the_sign": {"heaped less flat, for the whole cluster (positive if flat is lower)": "all 3 methods agree", "binding per atom, against lone adatoms": "all 2 methods agree"}, "structures_in_r²SCAN+rVV10": {"surface_cell_ang": [[12.5, 0.0], [6.25, 10.82]], "flat": {"shape": "planar", "raised_atoms": 0, "distances_between_neighbours_ang": [2.16, 2.29, 2.29], "each_atom's_nearest_in_the_slab_ang": ["N 2.33, B 2.59, B 2.59", "N 2.13, B 2.37", "N 2.13, B 2.37"], "heights_over_the_clean_slab's_highest_atom_but_H_ang": [2.41, 2.31, 2.31], "largest_move_of_a_slab_atom_but_H_ang": 0.34, "bader_charge_e": 0.49, "atoms'_Hirshfeld_moments_muB": [3.6, 3.2, 3.2], "moment_of_the_cell_muB": 10.0, "highest_filled_and_lowest_empty_level_on_the_mesh_from_the_vacuum_eV": [-3.66, -3.07], "binding_within_the_cluster_lifted_off_and_frozen_eV": 4.26, "binding_of_that_frozen_cluster_to_the_slab_eV": 0.95, "distance_to_its_periodic_image_ang": 10.2, "atoms_from_its_middle_ang": ["Fe 0.00 1.34 0.07", "Fe -1.08 -0.67 -0.03", "Fe 1.08 -0.67 -0.03"], "nearest_slab_atoms_ang": ["N 1.27 -0.68 -2.15", "N -1.28 -0.68 -2.15", "N 0.00 1.50 -2.26", "B 0.00 -1.43 -2.00", "B 1.27 0.78 -2.12", "B -1.27 0.78 -2.12", "B 2.52 -1.41 -2.29", "B -2.52 -1.41 -2.29", "B 0.00 2.94 -2.36", "N 0.00 -2.86 -2.26"]}, "heaped": {"shape": "planar", "raised_atoms": 2, "distances_between_neighbours_ang": [2.21, 2.24, 2.28], "each_atom's_nearest_in_the_slab_ang": ["B 3.83", "N 2.29, B 2.31, N 2.39, B 2.52, B 2.52, N 2.62", "B 3.56"], "heights_over_the_clean_slab's_highest_atom_but_H_ang": [3.77, 1.94, 3.57], "largest_move_of_a_slab_atom_but_H_ang": 0.1, "bader_charge_e": 0.12, "atoms'_Hirshfeld_moments_muB": [3.6, 2.7, 3.6], "moment_of_the_cell_muB": 10.0, "highest_filled_and_lowest_empty_level_on_the_mesh_from_the_vacuum_eV": [-3.76, -2.65], "binding_within_the_cluster_lifted_off_and_frozen_eV": 4.29, "binding_of_that_frozen_cluster_to_the_slab_eV": 0.77, "distance_to_its_periodic_image_ang": 10.3, "atoms_from_its_middle_ang": ["Fe -0.95 0.57 0.68", "Fe 0.29 0.46 -1.15", "Fe 0.66 -1.03 0.47"], "nearest_slab_atoms_ang": ["N 0.49 1.74 -3.04", "B -0.78 1.03 -3.12", "N -0.76 -0.42 -3.11", "B 0.50 -1.16 -3.08", "B 1.76 1.02 -3.12", "N 1.75 -0.42 -3.14", "B 0.49 3.20 -3.04", "N -2.02 1.75 -3.19"]}}, "lone_adatom": {"binding_against_the_free_atom_eV": {"r²SCAN+rVV10": 0.39, "PBEsol": 0.57}, "in_r²SCAN+rVV10": {"each_atom's_nearest_in_the_slab_ang": ["N 2.26"], "heights_over_the_clean_slab's_highest_atom_but_H_ang": [2.41], "largest_move_of_a_slab_atom_but_H_ang": 0.15, "bader_charge_e": 0.06, "atoms'_Hirshfeld_moments_muB": [3.9], "moment_of_the_cell_muB": 4.0, "highest_filled_and_lowest_empty_level_on_the_mesh_from_the_vacuum_eV": [-4.01, -2.47]}}, "free_atom's_unpaired_electrons": {"r²SCAN+rVV10": 4.0, "PBEsol": 4.0, "rev-vdW-DF2": 4.0, "HSE06+D3(BJ)": 4.0}, "bulk_metal_cohesive_energy_eV": {"r²SCAN+rVV10": 4.88, "PBEsol": 5.66, "rev-vdW-DF2": 5.03}, "clean_slab_in_r²SCAN+rVV10": {"band_edges_from_the_vacuum_on_a_3x3_mesh_through_Gamma_eV": [-6.04, -0.84]}, "other_runs": "Those of the lone adatom, the clean slab and the other references are in this pair's record of two atoms, and each smaller cluster's in its own.", "notes_on_the_results": {"doubts": ["The program questioned the state or energy of the lone adatom in HSE06+D3(BJ) (dispersion_reference_change)."]}, "run_times": ["relaxations with a learned potential, and not DFT, 4 runs (53 atoms): 1 to 12 s each on one shared H100.", "search for a cluster's structures on the learned potential PET-MAD-S v1.6.0 (53 atoms): 212 s on 8 vCPUs (AMD EPYC).", "search for a cluster's structures on the learned potential PET-OMat-S v1.0.0 (53 atoms): 243 s on 8 vCPUs (AMD EPYC).", "r²SCAN+rVV10 points of a first look at a cluster, in the DFT code, 10 runs (53 atoms): 44 to 265 s each on 8 vCPUs (AMD EPYC, AMD EPYC 9755, Intel Xeon).", "r²SCAN+rVV10 points of a first look at a cluster (first steps chosen on PET-MAD-S v1.6.0, corrected to them), in the DFT code, 4 runs (53 atoms): 63 to 89 s each on 8 vCPUs (AMD EPYC, AMD EPYC 9755).", "r²SCAN+rVV10 points of a first look at a cluster (first steps chosen on PET-OMat-S v1.0.0, corrected to them), in the DFT code, 4 runs (53 atoms): 99 to 393 s each on 8 vCPUs (AMD EPYC 9755, Intel Xeon).", "r²SCAN+rVV10 points that relax a cluster (first steps chosen on PET-OMat-S v1.0.0, corrected to them), in the DFT code, 2 runs (53 atoms): 45 to 148 s each on 8 vCPUs (AMD EPYC).", "r²SCAN+rVV10 points that relax a cluster, in the DFT code, 6 runs (53 atoms): 95 to 141 s each on 8 vCPUs (AMD EPYC).", "r²SCAN+rVV10 points that relax a cluster, with the search for lower states (first steps chosen on PET-OMat-S v1.0.0, corrected to them), in the DFT code, 2 runs (53 atoms): 369 to 1,231 s each on 16 vCPUs (AMD EPYC, Intel Xeon).", "r²SCAN+rVV10 points that relax a cluster, with the search for lower states, in the DFT code, 2 runs (53 atoms): 516 to 791 s each on 16 vCPUs (AMD EPYC, Intel Xeon).", "PBEsol points that relax a cluster, with the search for lower states, in the DFT code (53 atoms): 211 s on 16 vCPUs (AMD EPYC).", "rev-vdW-DF2 points that relax a cluster, with the search for lower states, in the DFT code (53 atoms): 185 s on 16 vCPUs (AMD EPYC).", "r²SCAN+rVV10 single points of a cluster lifted off its slab, with the search for lower states, in the DFT code, 2 runs (3 atoms): 505 to 605 s each on 8 vCPUs (AMD EPYC, Intel Xeon).", "PBEsol points that relax a cluster, with the search for lower states (first steps chosen on PET-OMat-S v1.0.0, corrected to them), in the DFT code (53 atoms): 282 s on 16 vCPUs (AMD EPYC).", "rev-vdW-DF2 points that relax a cluster, with the search for lower states (first steps chosen on PET-OMat-S v1.0.0, corrected to them), in the DFT code (53 atoms): 378 s on 16 vCPUs (AMD EPYC)."]}